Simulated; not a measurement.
{"reaction": "SiH2Cl2 + AlI3 → SiH2ClI + AlClI2", "what": "Exchange of ligands in the gas: Cl on Si changes places with I on the Al of AlI3.", "about": "One reaction of two uncharged molecules in the gas. The first is a precursor for atomic layer or chemical vapour deposition, a fragment of one or the product of its earlier exchanges, and the other a co-reactant, etchant, by-product or radical that it may meet. Such reactions run where doses overlap, and are only analogues of those on a surface. The reaction was listed by rule, so the same pair may react faster in another way, and its molecules may never have been made. Each is taken as a monomer, though some, such as BH3 and many of Al's, dimerise. Formulas show which atoms are joined, and no multiple bonds.", "method": {"program": "PySCF 2.15.1, in Gaussian basis sets with density fitting. Elements beyond Kr have scalar-relativistic core potentials, and lighter ones no relativity.", "search": "The learned potential OrbMol-v2 searched each molecule's shapes, conformers and spins. It sought the path from random guesses with the bonds half made, and by drawing the free molecules together, and followed each saddle down on both sides. Isomers of one complex are taken to interconvert freely.", "structures": "The lowest few forms of each molecule and the lowest path's saddles were relaxed in ωB97X-D3(BJ), in def2-TZVP with def2-SVP on C and H. So were that path's intermediates, and the reactants' complex and the deepest one where the potential binds them by over 34 kJ/mol, in one whole spin. That functional also gave the harmonic vibrations (by finite differences), the dipoles, the Mayer bond orders and the Hirshfeld charges, whose free atoms are spherical, spin-restricted Hartree–Fock ones.", "energies": "Single points on those structures in def2-TZVPD, with no counterpoise correction. ωB97M-V is the main method, and each molecule has the spin that is lowest in it. Open shells are unrestricted, and so is a singlet saddle, pair's complex or molecule with a partly filled d shell, where ωB97X-D3(BJ) finds that lower. Those states were tested for stability only in that functional, from which the others start. The d⁰ molecules of Cr, Ru and Os were tested too, unless a doubt says otherwise, but are taken as open shells only where all four functionals prefer that by 8 kJ/mol or more, since exact exchange favours it. Other singlet molecules are restricted and untested. r²SCAN has no exact exchange, and usually puts barriers too low. Spin–orbit coupling is left out, but for the levels of free O, OH and halogen atoms, which are from separate first-order PBE0 runs in our DFT code.", "CCSD(T)": "On restricted Hartree–Fock orbitals with a frozen core, in def2-TZVPP, plus MP2's change on going to def2-QZVPP. It isn't extrapolated to a complete basis. Transition metals' outer s and p shells, and the d shells of Ga to Br and In to I, are correlated in these valence bases with no counterpoise correction, which overbinds their saddles and complexes (by up to 26 kJ/mol, or 39%, in a few tests in MP2).", "thermal_terms": "Ideal gases at 1 bar, of rigid rotors with unscaled harmonic vibrations, each in one conformer. The entropy of modes under about 100 cm⁻¹ is damped by Grimme's formula. All the methods share these terms.", "rates": "Transition-state theory from the free reactants over each saddle, with Eckart's tunnelling. That is in series with their meeting, as hard spheres 5 Å across, and with the products' parting, by detailed balance with such a meeting (or for a single product, with its falling apart at kT/h). They're forward rates, in the limit of high pressure, with any complex in a steady state. An error of 10 kJ/mol changes one eightfold at 300 °C. The shared entropies' error can be tenfold too, and isn't in the spread."}, "known_errors": ["Against measurements on small molecules, ωB97M-V missed three of our five marks. Its reaction enthalpies are off by 7 kJ/mol on average (8%) in 27 cases with no transition metal, which passed, and by 20 (24%) in 14 with one, which missed. Its 16 rates of abstraction are off threefold on average, which passed. Its 12 other rates are off twentyfold, and their changes between like cases by 106%, which missed. The worst are its only two of transition metals: Ti(NMe2)4 with NH3 is ten million times too slow, for no known reason, and Fe(CO)4 with H2, which changes spin, 20,000 times too fast. Its 20 activation energies are off by 7 kJ/mol (42%), which missed. In that order CCSD(T), which lacks that Ti case, is off by 6%, 16%, elevenfold, eightfold and 21%. Four more cases have no calculated rate. Nearly all the rates are of silanes and germanes, and none is of Mo, W, Ru, Rh or Ir, nor of an exchange between centres, a silylation, an addition to an oxo or a transfer of O.", "In 47 random cases with a rate, most of them small, a separate search from other random starts gave one over ten times higher in 1 (2%), by 300,000 times, and over ten times lower in 2.", "DFT refines only the potential's lowest saddle for a stage, unless that fails. "], "molecules": {"SiH2Cl2": {"spin": "singlet", "reacting_bonds": ["Si–Cl 2.04 Å, order 1.18"], "charges_e": ["Si +0.35"], "dipole_D": 1.23, "symmetry_number": 2}, "AlI3": {"spin": "singlet", "reacting_bonds": ["Al–I 2.43 Å, order 1.29"], "charges_e": ["Al +0.35"], "dipole_D": 0.01, "symmetry_number": 6}, "SiH2ClI": {"spin": "singlet", "reacting_bonds": ["Si–I 2.41 Å, order 1.18"], "charges_e": ["Si +0.30"], "dipole_D": 1.06, "symmetry_number": 1}, "AlClI2": {"spin": "singlet", "reacting_bonds": ["Al–Cl 2.07 Å, order 1.26"], "charges_e": ["Al +0.41"], "dipole_D": 0.55, "symmetry_number": 2}}, "reaction_enthalpy_at_298_K_kJ_mol": {"ωB97M-V": 6.8, "PW6B95-D3(BJ)": 7.8, "PBE0-D3(BJ)": 7.1, "r²SCAN-D4": 5.6, "CCSD(T)": 7.5, "range": "2.2 kJ/mol, of values near zero", "signs": "agree"}, "of_which_zero_point_kJ_mol": -0.6, "reaction_entropy_at_298_K_J_mol_K": 18.6, "ωB97M-V_reaction_free_energy_at_1_bar_kJ_mol": {"100 °C": -0.3, "200 °C": -2.4, "300 °C": -4.7, "400 °C": -6.9}, "paths": [{"whole_spin": "singlet", "tries": 192, "path": "The lowest found. A lower one may exist.", "stages": [{"saddle_between": "the reactants' complex and the products' complex, by descents in DFT", "imaginary_mode_cm-1": "144i", "enthalpy_over_the_free_reactants_at_298_K_kJ_mol": {"ωB97M-V": 41.9, "PW6B95-D3(BJ)": 32.5, "PBE0-D3(BJ)": 30.7, "r²SCAN-D4": 41.0, "CCSD(T)": 47.9, "range": "17.2 kJ/mol, 44% of their mean size", "signs": "agree"}, "of_which_zero_point_kJ_mol": 2.5, "entropy_at_298_K_J_mol_K": -171.7, "parting": ["Si–Cl 2.33 Å, order 0.66", "Al–I 2.55 Å, order 0.82"], "forming": ["Si–I 2.79 Å, order 0.61", "Al–Cl 2.26 Å, order 0.69"], "charge_on_the_first_reactants_atoms_e": 0.05, "structure_Å": "Cl 0.00 0.00 0.00; Si 0.47 -1.85 -0.79; H -0.68 -2.53 -1.40; H 0.93 -2.47 0.46; Cl 2.20 -3.13 -1.69; Al 1.77 -2.74 -3.88; I 0.87 -0.46 -3.18; I 3.85 -2.67 -5.15; I -0.05 -4.23 -4.57"}], "lowest_complexes_found": [{"what": "the products' complex", "enthalpy_over_the_free_reactants_at_298_K_kJ_mol": {"ωB97M-V": -34.3, "PW6B95-D3(BJ)": -39.3, "PBE0-D3(BJ)": -39.5, "r²SCAN-D4": -29.7, "range": "9.8 kJ/mol, 27% of their mean size", "signs": "agree"}, "entropy_at_298_K_J_mol_K": -152.8, "parting": ["Si–Cl 3.34 Å, order 0.07", "Al–I 2.73 Å, order 0.51"], "forming": ["Si–I 2.47 Å, order 1.00", "Al–Cl 2.12 Å, order 1.12"], "charge_on_the_first_reactants_atoms_e": -0.06}, {"what": "the reactants' complex", "enthalpy_over_the_free_reactants_at_298_K_kJ_mol": {"ωB97M-V": -35.9, "PW6B95-D3(BJ)": -38.4, "PBE0-D3(BJ)": -38.0, "r²SCAN-D4": -28.3, "range": "10.1 kJ/mol, 29% of their mean size", "signs": "agree"}, "entropy_at_298_K_J_mol_K": -154.3, "parting": ["Si–Cl 2.11 Å, order 0.93", "Al–I 2.47 Å, order 1.13"], "forming": ["Si–I 3.59 Å, order 0.09", "Al–Cl 2.44 Å, order 0.46"], "charge_on_the_first_reactants_atoms_e": 0.2}]}], "rates": {"°C": [100, 200, 300, 400], "log10_rate_constant_cm3_per_molecule_and_s": {"ωB97M-V": [-21.3, -20.0, -19.1, -18.4], "PW6B95-D3(BJ)": [-20.0, -19.0, -18.2, -17.7], "PBE0-D3(BJ)": [-19.8, -18.8, -18.1, -17.6], "r²SCAN-D4": [-21.2, -19.9, -19.0, -18.4], "CCSD(T)": [-22.2, -20.7, -19.6, -18.9], "range": [2.4, 1.9, 1.5, 1.3]}, "ωB97M-V_log10_chance_per_collision": [-11.7, -10.4, -9.6, -9.0], "ωB97M-V_limited_at_300_°C_by": "a saddle", "ωB97M-V_tunnelling_factor_at_the_highest_saddle": [1.0, 1.0, 1.0, 1.0]}, "run_times": ["search over shapes, conformers and spins, with the learned potential OrbMol-v2, 4 runs (4 to 5 atoms): 13 to 14 s each on 4 vCPUs (AMD EPYC, Intel Xeon).", "ωB97X-D3(BJ) relaxations and vibrations, and single points in four functionals, in PySCF, 2 runs (5 atoms): 66 to 95 s each on 4 vCPUs (AMD EPYC).", "ωB97X-D3(BJ) relaxations and vibrations, and single points in four functionals, in PySCF, 2 runs (4 atoms): 91 to 127 s each on 8 vCPUs (AMD EPYC).", "search for a reaction's path, with the learned potential OrbMol-v2, 2 runs (9 atoms): 183 to 396 s each on 16 vCPUs (AMD EPYC).", "ωB97X-D3(BJ) saddle search and vibrations, and single points in four functionals, in PySCF (9 atoms): 1,462 s on 16 vCPUs (AMD EPYC).", "ωB97X-D3(BJ) relaxation of a complex, its vibrations, and single points in four functionals, in PySCF, 2 runs (9 atoms): 561 to 656 s each on 16 vCPUs (AMD EPYC).", "CCSD(T) in a triple-zeta basis, and MP2 in that and a quadruple-zeta one, in PySCF (9 atoms): 2,312 s on 32 vCPUs (AMD EPYC).", "CCSD(T) in a triple-zeta basis, and MP2 in that and a quadruple-zeta one, in PySCF, 2 runs (5 atoms): 63 to 82 s each on 4 vCPUs (AMD EPYC).", "CCSD(T) in a triple-zeta basis, and MP2 in that and a quadruple-zeta one, in PySCF, 2 runs (4 atoms): 207 to 289 s each on 8 vCPUs (AMD EPYC)."]}